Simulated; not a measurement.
{"material": "Im-3m Li(111) on P-3m1 HfS₂(0001)", "family": "metals on semiconductors and insulators", "design": {"substrate": "HfS2", "film": "Li", "fit": 1}, "method": "One abrupt interface between two stoichiometric slabs in vacuum, at 0 K, with the film strained to the substrate. Indices are on the axes of each space group's standard setting. Each crystal was relaxed beforehand in r²SCAN+rVV10 in VASP. The learned potential PET-MAD ranked its faces and endings, and with D3 chose the arrangement, and but for magnetic metals and some other magnets set the film's thinning and inner displacements and each slab's far face, which DFT holds as they are. r²SCAN+rVV10 in our DFT code (PAW, 480 eV, dipole correction) relaxed up to 6 Å on each side of the interface, and the same atoms of each slab alone, for up to three pairs of endings. The values are those of the pair with the highest work of separation less the cost of its two cuts, which is the potential's less what the bare slabs gain in DFT. Band edges are those of the unstrained bulk crystals in HSE06, plus any spin–orbit shift from r²SCAN in VASP, lined up by the atoms' potentials in each slab's middle, and followed to the interface along any field there.", "check_against_measurements": {"summary": "The barriers were compared with published measurements on 249 pairs, whatever face was measured and with a pair's two barriers related by its measured gap, and were 0.45 eV off for electrons and 0.53 for holes (root mean square), with the largest misses on wide gaps. Their differences between two substrates under one metal beat predicting none, though for electrons only narrowly without the gaps of over 5 eV, but those between two metals on one substrate didn't: they were 0.44 eV off against 0.38, though 70% of those measured at 0.2 eV or more had the right sign. The works were compared with those of 62 pairs, mostly from liquid drops on ceramics or glass and then raised by 28% (the median by which the solid metals' calculated surface energies exceed their liquids' measured surface tensions), and were 0.76 J/m² too high on average, most of all on nitrides, SiC and diamond, and their differences were worse than predicting none (1.04 against 0.54 J/m²). The dipole is unchecked. Where two metals' barriers were calculated to differ by 0.65 eV or more, the measured difference was typically a third of that, so a ranking of metals is the calculation's, and may not hold in real contacts. The 25 electron barriers that were calculated at 0.6 eV or less, with 1.5 eV or more for holes, were 0.5 eV too low on average. About a fifth of the library was added after this comparison: most of its magnets, ordered alloys and semimetals, every crystal of over 24 atoms, and those with Pr, Nd or a noble gas. Eleven electron barriers with those metals, seven of them Cr's, were then 0.77 eV off, or 0.43 without Cr on BN, which was 2.2 eV too low. Three more were stopped unfinished.", "properties": {"electron barrier": {"bar": "missed, with an error in a change of substrate of 0.63 eV, against a bar of 0.40 and 1.31 for predicting no change", "least_change_taken_as_resolved": "0.65 eV"}, "hole barrier": {"bar": "missed, with an error in a change of substrate of 0.80 eV, against a bar of 0.40 and 1.71 for predicting no change", "least_change_taken_as_resolved": "0.8 eV"}}, "failed": {"a barrier's change between two metals on one substrate": "an error of 0.44 eV, against a bar of 0.40 and 0.38 for predicting no change", "work of separation": "an error in a change of 1.04 J/m², against a bar of 0.45 and 0.54 for predicting no change"}}, "known_limit": "Against measurements of liquid metals on crystals with a gap, this method's works of separation did worse than predicting no change. They are those of ideal, clean faces, and can be many times the measured ones, above all on diamond, SiC and nitrides.", "warnings": ["Nothing tests how far the two crystals would react in time, or whether this interface could be grown. Other faces, endings or oxygen contents can give very different values."], "caution": "Some of these results are doubtful; see the notes after them.", "substrate": {"formula": "HfS2", "space_group": "P-3m1", "lattice_lengths_A": [3.63, 3.63, 5.885], "face": "(0001)", "cells_in_the_ending": 1, "outer_planes_before_relaxing": "S, Hf at 1.4 Å, S at 2.9 Å", "on_the_relaxed_bare_face": "each element's outermost atom lies at a depth of 0.0 Å for S and 1.4 Å for Hf", "hse06_gap_eV": 1.85, "r2scan_rvv10_gap_without_spin_orbit_coupling_eV": 1.33, "spin_orbit_coupling_included": true, "bare_ionisation_energy_eV": 6.81, "bare_electron_affinity_eV": 4.96}, "film": {"formula": "Li", "space_group": "Im-3m", "lattice_lengths_A": [3.474, 3.474, 3.474], "face": "(111)", "cells_in_the_ending": 1, "outer_planes_before_relaxing": "Li, Li at 1.0 Å, Li at 2.0 Å", "note": "The lattice lengths are the unstrained crystal's, and the bare levels the strained film's.", "bare_work_function_eV": 2.9}, "fit": "4 cells of Li(111) on 7 of HfS₂(0001), with [1-10] along [5-4-10], in 79.9 Å² and 132 atoms; the film is strained by −2.3% and −2.3% in the plane and +1.4% along its normal", "values": {"electron_barrier_eV": 0.21, "hole_barrier_eV": 1.63, "work_of_separation_J_per_m2": 1.43, "shortest_distance_across_A": 2.31, "interface_dipole_eV": -2.27}, "standard_errors": {"electron_barrier_eV": 0.2, "hole_barrier_eV": 0.2, "interface_dipole_eV": 0.2}, "definitions": {"electron_barrier_eV": "The substrate's conduction edge less the Fermi level.", "hole_barrier_eV": "The Fermi level less the substrate's valence edge.", "work_of_separation_J_per_m2": "The energy to part the interface into two relaxed slabs, with the film still strained.", "shortest_distance_across_A": "The shortest distance between an atom of the substrate and one of the film.", "interface_dipole_eV": "How far joining raises the film's levels against the substrate's, from where a common vacuum level puts them.", "standard_errors": "Rough allowances for tied endings, a field in a slab, charge in r²SCAN's bands or a semimetal's gap on the k-mesh. They aren't statistical, and leave out the method's own error."}, "search": ["the learned potential PET-MAD, with D3's dispersion, relaxed 32 placings, and has a work of separation of 1.62 J/m² for this one", "HfS₂ ends, before relaxing and in one cell of its face, in S, Hf at 1.4 Å, S at 2.9 Å"], "other_endings": [], "bonding": "shortest distance across 2.31 Å (Li–S, the film's atom first); contacts within 1.17 times their covalent radii and 0.7 Å of both atoms' shortest: Li–S 26.3 per nm² at 2.31–2.54 Å, Li–Hf 1.3 per nm² at 3.03 Å", "structure": {"cell_A": [[-1.815, 9.431, 0.0], [-7.26, -6.287, 0.0], [0.0, 0.0, 46.08]], "symbols": "S Hf S S Hf S S Hf S S Hf S S Hf S S Hf S S Hf S S Hf S S Hf S S Hf S S Hf S S Hf S S Hf S S Hf S S Hf S S Hf S S Hf S S Hf S S Hf S S Hf S S Hf S S Hf S S Hf S S Hf S S Hf S S Hf S S Hf S S Hf S Li Li Li Li Li Li Li Li Li Li Li Li Li Li Li Li Li Li Li Li Li Li Li Li Li Li Li Li Li Li Li Li Li Li Li Li Li Li Li Li Li Li Li Li Li Li Li Li", "substrate_atoms": 84, "positions_from_the_learned_potential_A": [[-3.63, -2.1, 6.73], [-5.45, -3.16, 8.17], [-5.45, -1.06, 9.6], [-3.63, -2.1, 12.61], [-5.44, -3.14, 14.05], [-5.44, -1.05, 15.48], [-3.63, -2.1, 18.5], [-5.44, -3.14, 19.93], [-5.44, -1.05, 21.37], [-3.63, -2.12, 24.29], [-5.42, -3.18, 25.69], [-5.47, -1.02, 27.23], [-5.45, 1.04, 6.73], [-7.27, -0.01, 8.17], [-7.26, 2.09, 9.6], [-5.44, 1.05, 12.61], [-7.26, 0.0, 14.05], [-7.26, 2.1, 15.48], [-5.44, 1.05, 18.5], [-7.26, 0.0, 19.93], [-7.26, 2.1, 21.37], [-5.41, 1.06, 24.27], [-7.25, -0.01, 25.58], [-7.26, 2.04, 27.24], [-1.82, 1.04, 6.73], [-3.64, -0.01, 8.17], [-3.63, 2.09, 9.6], [-1.81, 1.05, 12.61], [-3.63, 0.0, 14.05], [-3.63, 2.1, 15.48], [-1.81, 1.05, 18.5], [-3.63, 0.0, 19.93], [-3.63, 2.1, 21.37], [-1.81, 1.04, 24.29], [-3.62, -0.02, 25.67], [-3.64, 2.04, 27.26], [-3.63, 4.18, 6.73], [-5.45, 3.13, 8.17], [-5.45, 5.23, 9.6], [-3.63, 4.19, 12.61], [-5.44, 3.14, 14.05], [-5.44, 5.24, 15.48], [-3.63, 4.19, 18.5], [-5.44, 3.14, 19.93], [-5.44, 5.24, 21.37], [-3.63, 4.19, 24.29], [-5.43, 3.15, 25.7], [-5.44, 5.23, 27.35], [-7.26, 4.18, 6.73], [-1.82, 9.42, 8.17], [-7.26, -4.2, 9.6], [-7.26, 4.19, 12.61], [0.0, 0.0, 14.05], [-7.26, -4.19, 15.48], [-7.26, 4.19, 18.5], [0.0, 0.0, 19.93], [-7.26, -4.19, 21.37], [-7.24, 4.18, 24.29], [-9.06, 3.14, 25.67], [-7.28, -4.17, 27.26], [-7.26, -2.1, 6.73], [-1.82, 3.13, 8.17], [-1.82, 5.23, 9.6], [-7.26, -2.1, 12.61], [-1.81, 3.14, 14.05], [-1.81, 5.24, 15.48], [-7.26, -2.1, 18.5], [-1.81, 3.14, 19.93], [-1.81, 5.24, 21.37], [-7.25, -2.14, 24.27], [-1.82, 3.13, 25.67], [-1.76, 5.24, 27.23], [-1.82, 7.33, 6.73], [-3.64, 6.27, 8.17], [-1.82, -1.06, 9.6], [-1.81, 7.33, 12.61], [-3.63, 6.29, 14.05], [-1.81, -1.05, 15.48], [-1.81, 7.33, 18.5], [-3.63, 6.29, 19.93], [-1.81, -1.05, 21.37], [-1.84, 7.33, 24.27], [-3.65, 6.27, 25.7], [-1.76, -1.05, 27.26], [-4.47, 0.5, 39.35], [-6.29, 2.6, 38.0], [-7.2, -0.02, 37.3], [-4.48, 0.5, 36.27], [-6.29, 2.6, 35.14], [-7.21, -0.03, 34.25], [-4.51, 0.5, 33.29], [-6.35, 2.68, 32.01], [-7.21, -0.05, 31.49], [-4.5, 0.14, 30.42], [-5.51, 2.26, 28.93], [-7.25, -0.01, 28.63], [-5.38, 5.22, 39.35], [-5.38, -2.12, 38.0], [-6.29, -4.74, 37.3], [-5.39, 5.22, 36.27], [-5.39, -2.12, 35.14], [-6.3, -4.74, 34.25], [-5.39, 5.21, 33.29], [-5.28, -2.14, 32.0], [-6.46, -4.53, 31.36], [-5.43, 5.22, 30.33], [-6.14, -2.65, 28.92], [-7.4, 4.11, 28.37], [-0.84, 3.65, 39.35], [-2.66, 5.74, 38.0], [-3.57, 3.12, 37.3], [-0.85, 3.65, 36.27], [-2.66, 5.74, 35.14], [-3.58, 3.12, 34.25], [-0.84, 3.67, 33.27], [-2.74, 5.69, 31.98], [-3.71, 2.93, 31.37], [-1.26, 3.84, 30.37], [-2.83, 6.65, 28.92], [-3.49, 4.09, 28.37], [-1.75, 8.36, 39.35], [-1.75, 1.03, 38.0], [-2.66, -1.59, 37.3], [-1.76, 8.36, 36.27], [-1.76, 1.02, 35.14], [-2.67, -1.6, 34.25], [-1.76, 8.33, 33.29], [-1.78, 1.03, 32.15], [-2.45, -1.56, 31.36], [-8.67, 2.27, 30.4], [-1.8, 1.01, 28.7], [-3.61, -1.93, 28.38]], "relaxed_positions_A": [[-3.63, -2.1, 6.73], [-5.45, -3.16, 8.17], [-5.45, -1.06, 9.6], [-3.63, -2.1, 12.61], [-5.44, -3.14, 14.05], [-5.44, -1.05, 15.48], [-3.63, -2.1, 18.5], [-5.44, -3.14, 19.93], [-5.44, -1.05, 21.37], [-3.62, -2.12, 24.31], [-5.41, -3.17, 25.74], [-5.47, -1.02, 27.27], [-5.45, 1.04, 6.73], [-7.27, -0.01, 8.17], [-7.26, 2.09, 9.6], [-5.44, 1.05, 12.61], [-7.26, 0.0, 14.05], [-7.26, 2.1, 15.48], [-5.44, 1.05, 18.5], [-7.26, 0.0, 19.93], [-7.26, 2.1, 21.37], [-5.41, 1.06, 24.3], [-7.24, -0.02, 25.6], [-7.26, 2.05, 27.27], [-1.82, 1.04, 6.73], [-3.64, -0.01, 8.17], [-3.63, 2.09, 9.6], [-1.81, 1.05, 12.61], [-3.63, 0.0, 14.05], [-3.63, 2.1, 15.48], [-1.81, 1.05, 18.5], [-3.63, 0.0, 19.93], [-3.63, 2.1, 21.37], [-1.8, 1.03, 24.31], [-3.62, -0.02, 25.7], [-3.64, 2.04, 27.29], [-3.63, 4.18, 6.73], [-5.45, 3.13, 8.17], [-5.45, 5.23, 9.6], [-3.63, 4.19, 12.61], [-5.44, 3.14, 14.05], [-5.44, 5.24, 15.48], [-3.63, 4.19, 18.5], [-5.44, 3.14, 19.93], [-5.44, 5.24, 21.37], [-3.62, 4.17, 24.3], [-5.43, 3.19, 25.74], [-5.44, 5.24, 27.43], [-7.26, 4.18, 6.73], [-1.82, 9.42, 8.17], [-7.26, -4.2, 9.6], [-7.26, 4.19, 12.61], [0.0, 0.0, 14.05], [-7.26, -4.19, 15.48], [-7.26, 4.19, 18.5], [0.0, 0.0, 19.93], [-7.26, -4.19, 21.37], [-7.24, 4.17, 24.31], [-9.05, 3.15, 25.7], [-7.29, -4.15, 27.3], [-7.26, -2.1, 6.73], [-1.82, 3.13, 8.17], [-1.82, 5.23, 9.6], [-7.26, -2.1, 12.61], [-1.81, 3.14, 14.05], [-1.81, 5.24, 15.48], [-7.26, -2.1, 18.5], [-1.81, 3.14, 19.93], [-1.81, 5.24, 21.37], [-7.24, -2.15, 24.29], [-1.83, 3.15, 25.7], [-1.76, 5.25, 27.28], [-1.82, 7.33, 6.73], [-3.64, 6.27, 8.17], [-1.82, -1.06, 9.6], [-1.81, 7.33, 12.61], [-3.63, 6.29, 14.05], [-1.81, -1.05, 15.48], [-1.81, 7.33, 18.5], [-3.63, 6.29, 19.93], [-1.81, -1.05, 21.37], [-1.83, 7.32, 24.3], [-3.65, 6.25, 25.73], [-1.75, -1.04, 27.28], [-4.49, 0.53, 39.52], [-6.31, 2.63, 38.17], [-7.22, 0.0, 37.47], [-4.5, 0.53, 36.44], [-6.31, 2.62, 35.31], [-7.22, 0.0, 34.42], [-4.52, 0.54, 33.38], [-6.36, 2.7, 32.1], [-7.25, -0.03, 31.55], [-4.57, 0.01, 30.4], [-5.51, 2.26, 28.96], [-7.25, -0.01, 28.63], [-5.4, 5.25, 39.52], [-5.4, -2.09, 38.17], [-6.31, -4.71, 37.47], [-5.41, 5.24, 36.44], [-5.41, -2.09, 35.31], [-6.32, -4.71, 34.42], [-5.41, 5.23, 33.38], [-5.32, -2.13, 32.12], [-6.44, -4.51, 31.38], [-5.43, 5.23, 30.27], [-6.13, -2.66, 28.95], [-7.39, 4.13, 28.36], [-0.86, 3.68, 39.52], [-2.68, 5.77, 38.17], [-3.59, 3.15, 37.47], [-0.87, 3.67, 36.44], [-2.68, 5.77, 35.31], [-3.6, 3.15, 34.42], [-0.85, 3.67, 33.37], [-2.76, 5.68, 32.1], [-3.74, 2.92, 31.38], [-1.3, 3.93, 30.34], [-2.83, 6.65, 28.94], [-3.51, 4.08, 28.35], [-1.77, 8.39, 39.52], [-1.77, 1.05, 38.17], [-2.68, -1.57, 37.47], [-1.78, 8.39, 36.44], [-1.78, 1.05, 35.31], [-2.69, -1.57, 34.42], [-1.78, 8.36, 33.38], [-1.79, 1.03, 32.17], [-2.45, -1.59, 31.39], [-8.59, 2.29, 30.36], [-1.81, 1.03, 28.72], [-3.59, -1.95, 28.36]], "largest_force_eV_per_A": 0.036}, "notes_on_the_results": {"warnings": ["The Fermi level has reached r²SCAN's own conduction band, whose carriers hold it back, so the barriers are less sure. The edges are read just behind the relaxed atoms."]}, "run_times": ["structure search with the learned potential PET-MAD and D3 (132 atoms): 265 s on 16 vCPUs (AMD EPYC).", "r²SCAN+rVV10 potentials and edges of a bulk crystal in our DFT code (3 atoms): 5 s on 16 vCPUs (AMD EPYC).", "HSE06 band edges of a bulk crystal in our DFT code (3 atoms): 8 s on 16 vCPUs (AMD EPYC).", "r²SCAN+rVV10 relaxation of a slab in our DFT code, 3 runs (48 to 132 atoms): 29 to 251 s each on 16 vCPUs (AMD EPYC, Intel Xeon).", "r²SCAN+rVV10 single point of a slab in our DFT code, 3 runs (48 to 132 atoms): 17 to 231 s each on 16 vCPUs (AMD EPYC, Intel Xeon)."]}